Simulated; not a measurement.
{"material": "Cmcm ZrSi₂(010) on P4₁2₁2 SiO₂(001)", "family": "metals on semiconductors and insulators", "design": {"substrate": "SiO2 P4_12_12", "film": "ZrSi2", "fit": 1}, "method": "One abrupt interface between two stoichiometric slabs in vacuum, at 0 K, with the film strained to the substrate. Indices are on the axes of each space group's standard setting. Each crystal was relaxed beforehand in r²SCAN+rVV10 in VASP. The learned potential PET-MAD ranked its faces and endings, and with D3 chose the arrangement, and but for magnetic metals and some other magnets set the film's thinning and inner displacements and each slab's far face, which DFT holds as they are. r²SCAN+rVV10 in our DFT code (PAW, 480 eV, dipole correction) relaxed up to 6 Å on each side of the interface, and the same atoms of each slab alone, for up to three pairs of endings. The values are those of the pair with the highest work of separation less the cost of its two cuts, which is the potential's less what the bare slabs gain in DFT. That pair's bare film is then compared, by its shape, with a table, made once beforehand, of the substrates that this library's calculations relaxed for the same cut of its face. Here the most like of them lies clearly above the lowest in a cell that tiles this one, of those with no more paired anions. So the film is also started from that lowest slab, strained to fit, and relaxed and run in the same way as the search's. It ends 0.14 J/m² lower, so the work of separation, the film's bare levels and the dipole are that film's. Band edges are those of the unstrained bulk crystals in HSE06, plus any spin–orbit shift, lined up by the atoms' potentials in each slab's middle, and followed to the interface along any field there.", "check_against_measurements": {"summary": "The barriers were compared with published measurements on 249 pairs, whatever face was measured and with a pair's two barriers related by its measured gap, and were 0.45 eV off for electrons and 0.53 for holes (root mean square), with the largest misses on wide gaps. Their differences between two substrates under one metal beat predicting none, though for electrons only narrowly without the gaps of over 5 eV, but those between two metals on one substrate didn't: they were 0.44 eV off against 0.38, though 70% of those measured at 0.2 eV or more had the right sign. The works were compared with those of 62 pairs, mostly from liquid drops on ceramics or glass and then raised by 28% (the median by which the solid metals' calculated surface energies exceed their liquids' measured surface tensions), and were 0.76 J/m² too high on average, most of all on nitrides, SiC and diamond, and their differences were worse than predicting none (1.04 against 0.54 J/m²). The dipole is unchecked. Where two metals' barriers were calculated to differ by 0.65 eV or more, the measured difference was typically a third of that, so a ranking of metals is the calculation's, and may not hold in real contacts. The 25 electron barriers that were calculated at 0.6 eV or less, with 1.5 eV or more for holes, were 0.5 eV too low on average. About a fifth of the library was added after this comparison: most of its magnets, ordered alloys and semimetals, every crystal of over 24 atoms, and those with Pr, Nd or a noble gas. Eleven electron barriers with those metals, seven of them Cr's, were then 0.77 eV off, or 0.43 without Cr on BN, which was 2.2 eV too low. Three more were stopped unfinished.", "properties": {"electron barrier": {"bar": "missed, with an error in a change of substrate of 0.63 eV, against a bar of 0.40 and 1.31 for predicting no change", "least_change_taken_as_resolved": "0.65 eV"}, "hole barrier": {"bar": "missed, with an error in a change of substrate of 0.80 eV, against a bar of 0.40 and 1.71 for predicting no change", "least_change_taken_as_resolved": "0.8 eV"}}, "failed": {"a barrier's change between two metals on one substrate": "an error of 0.44 eV, against a bar of 0.40 and 0.38 for predicting no change", "work of separation": "an error in a change of 1.04 J/m², against a bar of 0.45 and 0.54 for predicting no change"}}, "known_limit": "Against measurements of liquid metals on crystals with a gap, this method's works of separation did worse than predicting no change. They are those of ideal, clean faces, and can be many times the measured ones, above all on diamond, SiC and nitrides.", "warnings": ["Nothing tests how far the two crystals would react in time, or whether this interface could be grown. Other faces, endings or oxygen contents can give very different values."], "caution": "Some of these results are doubtful; see the notes after them.", "substrate": {"formula": "SiO2", "space_group": "P4_12_12", "lattice_lengths_A": [4.954, 4.954, 6.855], "face": "(001)", "cells_in_the_ending": 1, "outer_planes_before_relaxing": "O, Si at 0.4 Å, O at 0.9 Å, O at 1.7 Å", "on_the_relaxed_bare_face": "each element's outermost atom lies at a depth of 0.0 Å for O and 1.4 Å for Si", "hse06_gap_eV": 7.56, "r2scan_rvv10_gap_without_spin_orbit_coupling_eV": 6.27, "spin_orbit_coupling_included": false, "bare_ionisation_energy_eV": null, "bare_electron_affinity_eV": null}, "film": {"formula": "ZrSi2", "space_group": "Cmcm", "lattice_lengths_A": [3.682, 14.811, 3.664], "face": "(010)", "cells_in_the_ending": 1, "outer_planes_before_relaxing": "Zr, Si at 0.8 Å, Si at 2.3 Å", "on_the_relaxed_bare_face": "each element's outermost atom lies at a depth of 0.0 Å for Si and 0.7 Å for Zr", "note": "The lattice lengths are the unstrained crystal's, and the bare levels the strained film's.", "bare_work_function_eV": 3.96}, "fit": "9 cells of ZrSi₂(010) on 5 of SiO₂(001), with [001] along [120], in 122.7 Å² and 273 atoms; the film is strained by +0.8% and +0.3% in the plane and −0.2% along its normal", "values": {"electron_barrier_eV": 3.1, "hole_barrier_eV": 4.45, "work_of_separation_J_per_m2": null, "shortest_distance_across_A": 1.99, "interface_dipole_eV": null}, "standard_errors": {"electron_barrier_eV": 0.18, "hole_barrier_eV": 0.18, "work_of_separation_J_per_m2": null, "shortest_distance_across_A": 0.14, "interface_dipole_eV": null}, "definitions": {"electron_barrier_eV": "The substrate's conduction edge less the Fermi level.", "hole_barrier_eV": "The Fermi level less the substrate's valence edge.", "work_of_separation_J_per_m2": "The energy to part the interface into two relaxed slabs, with the film still strained.", "shortest_distance_across_A": "The shortest distance between an atom of the substrate and one of the film.", "interface_dipole_eV": "How far joining raises the film's levels against the substrate's, from where a common vacuum level puts them.", "standard_errors": "Rough allowances for tied endings or joined cells, a field in a slab, charge in r²SCAN's bands or a semimetal's gap on the k-mesh. They aren't statistical, and leave out the method's own error."}, "search": ["SiO₂ ends, before relaxing and in one cell of its face, in O, Si at 0.4 Å, O at 0.9 Å, O at 1.7 Å", "ZrSi₂ ends, before relaxing and in one cell of its face, in Zr, Si at 0.8 Å, Si at 2.3 Å"], "other_endings": null, "bonding": "shortest distance across 1.99 Å (Zr–O, the film's atom first); contacts within 1.17 times their covalent radii and 0.7 Å of both atoms' shortest: Zr–O 7.3 per nm² at 1.99–2.67 Å, Zr–Si 4.9 per nm² at 2.65–2.82 Å", "structure": {"cell_A": [[4.954, 9.907, 0.0], [-9.907, 4.954, 0.0], [0.0, 0.0, 46.08]], "symbols": "O Si O O Si O O Si O O Si O O Si O O Si O O Si O O Si O O Si O O Si O O Si O O Si O O Si O O Si O O Si O O Si O O Si O O Si O O Si O O Si O O Si O O Si O O Si O O Si O O Si O O Si O O Si O O Si O O Si O O Si O O Si O O Si O O Si O O Si O O Si O O Si O O Si O O Si O O Si O O Si O O Si O O Si O O Si O O Si O O Si O O Si O O Si O O Si O O Si O O Si O O Si O O Si O O Si O O Si O O Si O Si Si Zr Si Si Zr Si Si Zr Si Si Zr Si Si Zr Si Si Zr Si Si Zr Si Si Zr Si Si Zr Si Si Zr Si Si Zr Si Si Zr Si Si Zr Si Si Zr Si Si Zr Si Si Zr Si Si Zr Si Si Zr Si Si Zr Si Si Zr Si Si Zr Si Si Zr Si Si Zr Si Si Zr Si Si Zr Si Si Zr Si Si Zr Si Si Zr Si Si Zr Si Si Zr Si Si Zr Si Si Zr Si Si Zr Si Si Zr Si Si Zr Si Si Zr", "substrate_atoms": 165, "positions_from_the_learned_potential_A": [[-0.79, 6.26, 6.99], [-4.48, 5.9, 7.73], [-3.85, 9.39, 7.9], [-3.61, 6.87, 8.67], [-3.42, 8.41, 9.12], [-1.89, 8.62, 9.56], [-4.37, 8.73, 10.4], [-0.95, 8.94, 10.83], [-1.16, 5.53, 11.27], [-1.3, 8.0, 12.09], [-1.51, 6.47, 12.54], [-3.05, 6.26, 12.99], [-0.57, 6.13, 13.8], [-3.99, 5.92, 14.25], [-3.78, 9.34, 14.7], [-3.65, 6.86, 15.52], [-3.44, 8.39, 15.97], [-1.91, 8.6, 16.42], [-4.38, 8.73, 17.23], [-0.96, 8.94, 17.68], [-1.17, 5.52, 18.13], [-1.3, 8.0, 18.95], [-1.51, 6.47, 19.4], [-3.06, 6.26, 19.81], [-0.58, 6.17, 20.68], [-4.01, 5.87, 21.05], [-3.79, 9.48, 21.84], [-3.78, 6.87, 22.28], [-3.51, 8.31, 22.9], [-1.95, 8.21, 23.37], [-4.42, 8.56, 24.28], [-1.18, 9.09, 24.47], [-0.97, 5.33, 24.61], [-0.79, 11.22, 6.99], [-4.48, 10.85, 7.73], [-8.8, 4.43, 7.9], [-3.61, 11.82, 8.67], [-3.42, 13.36, 9.12], [-6.84, 3.67, 9.56], [-4.37, 13.68, 10.4], [-5.91, 3.99, 10.83], [-1.16, 10.48, 11.27], [-1.3, 12.95, 12.09], [-1.51, 11.42, 12.54], [-3.05, 11.21, 12.99], [-0.57, 11.08, 13.8], [-3.99, 10.87, 14.25], [-8.73, 4.38, 14.7], [-3.65, 11.82, 15.52], [-3.44, 13.35, 15.97], [-6.86, 3.65, 16.42], [-4.38, 13.69, 17.23], [-5.92, 3.99, 17.68], [-1.17, 10.48, 18.13], [-1.3, 12.95, 18.95], [-1.51, 11.42, 19.4], [-3.02, 11.17, 19.92], [-0.57, 11.11, 20.66], [-3.97, 10.97, 21.21], [-8.63, 4.43, 21.4], [-3.58, 12.0, 22.41], [-3.32, 13.56, 22.76], [-6.75, 4.0, 23.22], [-4.37, 14.08, 23.92], [-5.6, 4.34, 24.36], [-1.98, 10.5, 24.57], [-5.74, 6.26, 6.99], [-9.43, 5.9, 7.73], [1.1, 4.43, 7.9], [-8.56, 6.87, 8.67], [1.53, 3.46, 9.12], [-6.84, 8.62, 9.56], [0.59, 3.77, 10.4], [-5.91, 8.94, 10.83], [-6.12, 5.53, 11.27], [-6.26, 8.0, 12.09], [-6.47, 6.47, 12.54], [-8.0, 6.26, 12.99], [-5.52, 6.13, 13.8], [-8.94, 5.92, 14.25], [1.17, 4.38, 14.7], [-8.6, 6.86, 15.52], [1.51, 3.44, 15.97], [-6.86, 8.6, 16.42], [0.57, 3.78, 17.23], [-5.92, 8.94, 17.68], [-6.13, 5.52, 18.13], [-6.26, 8.0, 18.95], [-6.47, 6.47, 19.4], [-8.04, 6.34, 19.74], [-5.56, 6.02, 20.65], [-8.92, 5.97, 21.02], [1.01, 4.42, 21.74], [-8.46, 6.86, 22.29], [1.6, 3.41, 22.84], [-6.78, 8.78, 23.15], [0.75, 3.41, 24.27], [-5.98, 9.19, 24.53], [-5.19, 5.93, 24.47], [-5.74, 11.22, 6.99], [0.48, 5.9, 7.73], [1.1, 9.39, 7.9], [1.34, 6.87, 8.67], [1.53, 8.41, 9.12], [3.06, 8.62, 9.56], [0.59, 8.73, 10.4], [4.0, 8.94, 10.83], [-6.12, 10.48, 11.27], [3.65, 8.0, 12.09], [-6.47, 11.42, 12.54], [1.91, 6.26, 12.99], [-5.52, 11.08, 13.8], [0.96, 5.92, 14.25], [1.17, 9.34, 14.7], [1.3, 6.86, 15.52], [1.51, 8.39, 15.97], [3.05, 8.6, 16.42], [0.57, 8.73, 17.23], [3.99, 8.94, 17.68], [-6.13, 10.48, 18.13], [3.65, 8.0, 18.95], [-6.47, 11.42, 19.4], [1.94, 6.22, 19.97], [-5.48, 11.14, 20.67], [0.93, 5.94, 21.2], [1.02, 9.26, 21.51], [1.23, 6.89, 22.49], [1.43, 8.45, 22.83], [2.95, 8.79, 23.24], [0.46, 8.9, 24.14], [3.97, 9.02, 24.49], [-5.82, 10.83, 24.62], [-0.79, 1.31, 6.99], [0.48, 10.85, 7.73], [-3.85, 4.43, 7.9], [-3.61, 1.92, 8.67], [-3.42, 3.46, 9.12], [-1.89, 3.67, 9.56], [-4.37, 3.77, 10.4], [-0.95, 3.99, 10.83], [3.79, 10.48, 11.27], [-1.3, 3.05, 12.09], [-1.51, 1.51, 12.54], [1.91, 11.21, 12.99], [-0.57, 1.17, 13.8], [0.96, 10.87, 14.25], [-3.78, 4.38, 14.7], [-3.65, 1.91, 15.52], [-3.44, 3.44, 15.97], [-1.91, 3.65, 16.42], [-4.38, 3.78, 17.23], [-0.96, 3.99, 17.68], [3.78, 10.48, 18.13], [-1.3, 3.05, 18.95], [-1.51, 1.51, 19.4], [1.9, 11.12, 19.78], [-0.57, 1.22, 20.68], [0.96, 10.8, 21.03], [-3.67, 4.34, 21.47], [-3.54, 1.78, 22.29], [-3.26, 3.32, 22.65], [-1.67, 3.42, 22.99], [-4.17, 3.6, 23.96], [-0.94, 3.69, 24.43], [-1.18, 0.71, 25.0], [-7.78, 4.41, 39.09], [-2.01, 11.83, 39.09], [-3.65, 12.66, 36.92], [-6.13, 3.58, 36.19], [-5.3, 13.49, 34.63], [-7.78, 4.4, 33.84], [-9.43, 5.23, 31.7], [-3.66, 12.66, 31.71], [-1.99, 11.82, 29.58], [-7.82, 4.42, 28.84], [-3.71, 12.69, 27.25], [-9.53, 5.26, 26.58], [-1.18, 1.11, 39.09], [-5.31, 13.48, 39.09], [2.95, 9.36, 36.92], [-9.43, 5.23, 36.19], [1.3, 10.18, 34.63], [-1.18, 1.1, 33.84], [-2.83, 1.93, 31.7], [2.95, 9.36, 31.71], [-5.33, 13.49, 29.59], [-1.21, 1.11, 28.81], [2.9, 9.32, 27.33], [-2.51, 1.93, 26.31], [-4.48, 2.76, 39.09], [1.3, 10.18, 39.09], [-0.35, 11.01, 36.92], [-2.83, 1.93, 36.19], [-2.0, 11.83, 34.63], [-4.48, 2.75, 33.84], [-6.13, 3.58, 31.7], [-0.35, 11.01, 31.71], [1.29, 10.17, 29.59], [-4.41, 2.73, 28.78], [-0.16, 11.0, 27.18], [-6.18, 3.5, 26.82], [-4.48, 11.01, 39.09], [-3.66, 8.52, 39.09], [-5.3, 9.36, 36.92], [-2.83, 10.18, 36.19], [-6.96, 10.18, 34.63], [-4.48, 11.01, 33.84], [-6.13, 11.84, 31.7], [-5.31, 9.36, 31.71], [-3.66, 8.54, 29.57], [-4.48, 11.03, 28.8], [-5.26, 9.35, 27.29], [-6.1, 11.82, 26.36], [2.12, 7.71, 39.09], [-6.96, 10.18, 39.09], [1.3, 6.06, 36.92], [-6.13, 11.83, 36.19], [-0.35, 6.88, 34.63], [2.13, 7.71, 33.84], [0.47, 8.53, 31.7], [1.3, 6.06, 31.71], [-6.94, 10.17, 29.56], [2.1, 7.67, 28.8], [1.34, 6.04, 27.17], [0.49, 8.51, 26.57], [-1.18, 9.36, 39.09], [-0.36, 6.87, 39.09], [-2.0, 7.71, 36.92], [0.48, 8.53, 36.19], [-3.65, 8.53, 34.63], [-1.18, 9.36, 33.84], [-2.83, 10.18, 31.7], [-2.0, 7.71, 31.71], [-0.38, 6.89, 29.57], [-1.18, 9.34, 28.67], [-2.07, 7.76, 26.99], [-2.71, 10.32, 26.48], [-6.13, 7.71, 39.09], [-5.31, 5.22, 39.09], [-6.95, 6.06, 36.92], [-4.48, 6.88, 36.19], [-8.61, 6.88, 34.63], [-6.13, 7.71, 33.84], [-7.78, 8.53, 31.7], [-6.96, 6.06, 31.71], [-5.3, 5.23, 29.58], [-6.12, 7.67, 28.71], [-7.02, 6.02, 27.16], [-7.8, 8.5, 26.52], [0.47, 4.41, 39.09], [-8.61, 6.87, 39.09], [-0.35, 2.75, 36.92], [-7.78, 8.53, 36.19], [-2.0, 3.58, 34.63], [0.48, 4.4, 33.84], [-1.18, 5.23, 31.7], [-0.35, 2.75, 31.71], [-8.6, 6.89, 29.59], [0.52, 4.44, 28.83], [-0.29, 2.79, 27.37], [-1.19, 5.27, 26.57], [-2.83, 6.06, 39.09], [-2.01, 3.57, 39.09], [-3.65, 4.4, 36.92], [-1.18, 5.23, 36.19], [-5.3, 5.23, 34.63], [-2.83, 6.06, 33.84], [-4.48, 6.88, 31.7], [-3.66, 4.4, 31.71], [-2.0, 3.6, 29.57], [-2.89, 6.11, 28.69], [-3.67, 4.4, 27.17], [-4.65, 6.86, 26.14]], "relaxed_positions_A": [[-0.79, 6.26, 6.99], [-4.48, 5.9, 7.73], [-3.85, 9.39, 7.9], [-3.61, 6.87, 8.67], [-3.42, 8.41, 9.12], [-1.89, 8.62, 9.56], [-4.37, 8.73, 10.4], [-0.95, 8.94, 10.83], [-1.16, 5.53, 11.27], [-1.3, 8.0, 12.09], [-1.51, 6.47, 12.54], [-3.05, 6.26, 12.99], [-0.57, 6.13, 13.8], [-3.99, 5.92, 14.25], [-3.78, 9.34, 14.7], [-3.65, 6.86, 15.52], [-3.44, 8.39, 15.97], [-1.91, 8.6, 16.42], [-4.38, 8.73, 17.23], [-0.96, 8.94, 17.68], [-1.17, 5.52, 18.13], [-1.3, 8.0, 18.95], [-1.51, 6.47, 19.4], [-3.07, 6.28, 19.78], [-0.58, 6.15, 20.67], [-3.99, 5.87, 21.04], [-3.79, 9.47, 21.79], [-3.74, 6.86, 22.27], [-3.47, 8.32, 22.87], [-1.9, 8.27, 23.3], [-4.37, 8.57, 24.25], [-1.16, 9.13, 24.46], [-0.97, 5.33, 24.65], [-0.79, 11.22, 6.99], [-4.48, 10.85, 7.73], [-8.8, 4.43, 7.9], [-3.61, 11.82, 8.67], [-3.42, 13.36, 9.12], [-6.84, 3.67, 9.56], [-4.37, 13.68, 10.4], [-5.91, 3.99, 10.83], [-1.16, 10.48, 11.27], [-1.3, 12.95, 12.09], [-1.51, 11.42, 12.54], [-3.05, 11.21, 12.99], [-0.57, 11.08, 13.8], [-3.99, 10.87, 14.25], [-8.73, 4.38, 14.7], [-3.65, 11.82, 15.52], [-3.44, 13.35, 15.97], [-6.86, 3.65, 16.42], [-4.38, 13.69, 17.23], [-5.92, 3.99, 17.68], [-1.17, 10.48, 18.13], [-1.3, 12.95, 18.95], [-1.51, 11.42, 19.4], [-3.02, 11.18, 19.9], [-0.57, 11.11, 20.66], [-3.97, 10.97, 21.2], [-8.68, 4.42, 21.4], [-3.57, 12.0, 22.39], [-3.32, 13.55, 22.77], [-6.76, 4.04, 23.18], [-4.37, 14.04, 23.94], [-5.63, 4.37, 24.38], [-1.98, 10.53, 24.55], [-5.74, 6.26, 6.99], [-9.43, 5.9, 7.73], [1.1, 4.43, 7.9], [-8.56, 6.87, 8.67], [1.53, 3.46, 9.12], [-6.84, 8.62, 9.56], [0.59, 3.77, 10.4], [-5.91, 8.94, 10.83], [-6.12, 5.53, 11.27], [-6.26, 8.0, 12.09], [-6.47, 6.47, 12.54], [-8.0, 6.26, 12.99], [-5.52, 6.13, 13.8], [-8.94, 5.92, 14.25], [1.17, 4.38, 14.7], [-8.6, 6.86, 15.52], [1.51, 3.44, 15.97], [-6.86, 8.6, 16.42], [0.57, 3.78, 17.23], [-5.92, 8.94, 17.68], [-6.13, 5.52, 18.13], [-6.26, 8.0, 18.95], [-6.47, 6.47, 19.4], [-8.04, 6.33, 19.74], [-5.55, 6.03, 20.64], [-8.92, 5.96, 21.02], [1.04, 4.41, 21.71], [-8.45, 6.85, 22.28], [1.63, 3.4, 22.82], [-6.74, 8.74, 23.12], [0.77, 3.43, 24.24], [-5.94, 9.18, 24.49], [-5.22, 5.96, 24.48], [-5.74, 11.22, 6.99], [0.48, 5.9, 7.73], [1.1, 9.39, 7.9], [1.34, 6.87, 8.67], [1.53, 8.41, 9.12], [3.06, 8.62, 9.56], [0.59, 8.73, 10.4], [4.0, 8.94, 10.83], [-6.12, 10.48, 11.27], [3.65, 8.0, 12.09], [-6.47, 11.42, 12.54], [1.91, 6.26, 12.99], [-5.52, 11.08, 13.8], [0.96, 5.92, 14.25], [1.17, 9.34, 14.7], [1.3, 6.86, 15.52], [1.51, 8.39, 15.97], [3.05, 8.6, 16.42], [0.57, 8.73, 17.23], [3.99, 8.94, 17.68], [-6.13, 10.48, 18.13], [3.65, 8.0, 18.95], [-6.47, 11.42, 19.4], [1.93, 6.23, 19.95], [-5.49, 11.13, 20.67], [0.93, 5.93, 21.19], [1.04, 9.27, 21.49], [1.23, 6.89, 22.48], [1.43, 8.44, 22.82], [2.96, 8.76, 23.22], [0.48, 8.92, 24.11], [3.95, 9.02, 24.48], [-5.84, 10.82, 24.58], [-0.79, 1.31, 6.99], [0.48, 10.85, 7.73], [-3.85, 4.43, 7.9], [-3.61, 1.92, 8.67], [-3.42, 3.46, 9.12], [-1.89, 3.67, 9.56], [-4.37, 3.77, 10.4], [-0.95, 3.99, 10.83], [3.79, 10.48, 11.27], [-1.3, 3.05, 12.09], [-1.51, 1.51, 12.54], [1.91, 11.21, 12.99], [-0.57, 1.17, 13.8], [0.96, 10.87, 14.25], [-3.78, 4.38, 14.7], [-3.65, 1.91, 15.52], [-3.44, 3.44, 15.97], [-1.91, 3.65, 16.42], [-4.38, 3.78, 17.23], [-0.96, 3.99, 17.68], [3.78, 10.48, 18.13], [-1.3, 3.05, 18.95], [-1.51, 1.51, 19.4], [1.9, 11.13, 19.76], [-0.58, 1.22, 20.68], [0.96, 10.81, 21.03], [-3.63, 4.34, 21.42], [-3.53, 1.8, 22.27], [-3.26, 3.35, 22.64], [-1.67, 3.41, 23.0], [-4.19, 3.66, 23.9], [-0.91, 3.72, 24.41], [-1.17, 0.71, 25.01], [-7.78, 4.35, 39.12], [-2.0, 11.77, 39.12], [-3.65, 12.6, 36.96], [-6.12, 3.52, 36.22], [-5.3, 13.43, 34.67], [-7.77, 4.34, 33.88], [-9.43, 5.17, 31.74], [-3.65, 12.6, 31.74], [-2.0, 11.75, 29.64], [-7.79, 4.34, 28.84], [-3.69, 12.62, 27.24], [-9.48, 5.17, 26.56], [-1.17, 1.05, 39.12], [-5.3, 13.42, 39.12], [2.96, 9.3, 36.96], [-9.43, 5.17, 36.22], [1.31, 10.12, 34.67], [-1.17, 1.04, 33.88], [-2.82, 1.87, 31.74], [2.96, 9.3, 31.74], [-5.31, 13.43, 29.63], [-1.17, 1.04, 28.82], [2.91, 9.28, 27.35], [-2.55, 1.85, 26.36], [-4.47, 2.7, 39.12], [1.3, 10.12, 39.12], [-0.34, 10.95, 36.96], [-2.82, 1.87, 36.22], [-2.0, 11.77, 34.67], [-4.47, 2.69, 33.88], [-6.12, 3.52, 31.74], [-0.35, 10.95, 31.74], [1.3, 10.12, 29.62], [-4.44, 2.69, 28.8], [-0.18, 10.93, 27.19], [-6.17, 3.43, 26.8], [-4.47, 10.95, 39.12], [-3.65, 8.46, 39.12], [-5.3, 9.3, 36.96], [-2.82, 10.12, 36.22], [-6.95, 10.12, 34.67], [-4.47, 10.95, 33.88], [-6.12, 11.77, 31.74], [-5.3, 9.3, 31.74], [-3.65, 8.47, 29.62], [-4.47, 10.97, 28.79], [-5.27, 9.28, 27.28], [-6.11, 11.77, 26.38], [2.13, 7.65, 39.12], [-6.95, 10.12, 39.12], [1.31, 5.99, 36.96], [-6.12, 11.77, 36.22], [-0.34, 6.82, 34.67], [2.13, 7.65, 33.88], [0.48, 8.47, 31.74], [1.3, 5.99, 31.74], [-6.93, 10.14, 29.6], [2.1, 7.63, 28.84], [1.34, 6.01, 27.22], [0.49, 8.46, 26.54], [-1.17, 9.3, 39.12], [-0.35, 6.81, 39.12], [-1.99, 7.65, 36.96], [0.48, 8.47, 36.22], [-3.65, 8.47, 34.67], [-1.17, 9.3, 33.88], [-2.82, 10.12, 31.74], [-2.0, 7.65, 31.74], [-0.37, 6.82, 29.61], [-1.17, 9.28, 28.7], [-2.06, 7.67, 27.1], [-2.73, 10.2, 26.46], [-6.13, 7.65, 39.12], [-5.3, 5.16, 39.12], [-6.95, 5.99, 36.96], [-4.47, 6.82, 36.22], [-8.6, 6.82, 34.67], [-6.12, 7.65, 33.88], [-7.78, 8.47, 31.74], [-6.95, 5.99, 31.74], [-5.29, 5.19, 29.62], [-6.12, 7.63, 28.76], [-7.0, 5.98, 27.21], [-7.76, 8.48, 26.53], [0.48, 4.35, 39.12], [-8.6, 6.81, 39.12], [-0.34, 2.69, 36.96], [-7.77, 8.47, 36.22], [-2.0, 3.52, 34.67], [0.48, 4.34, 33.88], [-1.17, 5.17, 31.74], [-0.35, 2.69, 31.74], [-8.59, 6.81, 29.6], [0.53, 4.36, 28.85], [-0.27, 2.71, 27.35], [-1.17, 5.2, 26.64], [-2.82, 6.0, 39.12], [-2.0, 3.51, 39.12], [-3.65, 4.34, 36.96], [-1.17, 5.17, 36.22], [-5.3, 5.17, 34.67], [-2.82, 6.0, 33.88], [-4.47, 6.82, 31.74], [-3.65, 4.34, 31.74], [-1.98, 3.52, 29.61], [-2.87, 6.03, 28.74], [-3.67, 4.34, 27.18], [-4.62, 6.78, 26.19]], "largest_force_eV_per_A": 0.062}, "notes_on_the_results": {"warnings": ["Alone, the slab of SiO₂ has states deep in its gap, as a face that isn't fully reconstructed does. Its bare levels, the dipole and the work may therefore be far from a real surface's, and so may the line-up where the crystals hardly bond.", "Alone, the slab of SiO₂ has rearranged, moving an atom of O by 2.6 Å. Its bare levels are that slab's, and the work is measured against it.", "Alone, the slab of ZrSi₂ has rearranged, moving an atom of Si by 1.4 Å. Its bare levels are that slab's, and the work is measured against it.", "The joined cell is the search's own, and wasn't started again from the lower bare film, so it may not be the lowest. A lower one would have a higher work, and could have another line-up and dipole.", "The comparison with measurements had each search's own bare slabs and joined cell, so it doesn't test a work that is found this way.", "Another pair of endings ties with the first, in this ranking or in the potential's alone, so its values could have come first."], "why_null": "Values of bare_ionisation_energy_eV, bare_electron_affinity_eV, work_of_separation_J_per_m2, interface_dipole_eV and other_endings that aren't known to be sound are left out."}, "run_times": ["structure search with the learned potential PET-MAD and D3 (273 atoms): 1,361 s on 16 vCPUs (AMD EPYC).", "r²SCAN+rVV10 potentials and edges of a bulk crystal in our DFT code (12 atoms): 4 s on 16 vCPUs (AMD EPYC).", "HSE06 band edges of a bulk crystal in our DFT code (12 atoms): 8 s on 16 vCPUs (AMD EPYC).", "r²SCAN+rVV10 relaxation of a slab in our DFT code, 7 runs (108 to 273 atoms): 62 to 1,705 s each on 16 vCPUs (Intel Xeon).", "r²SCAN+rVV10 single point of a slab in our DFT code, 3 runs (273 atoms): 245 to 422 s each on 60 vCPUs (AMD EPYC, Intel Xeon).", "r²SCAN+rVV10 single point of a slab in our DFT code, 4 runs (108 to 165 atoms): 67 to 357 s each on 16 vCPUs (Intel Xeon).", "r²SCAN+rVV10 relaxation of the film that starts from the table's slab in our DFT code (108 atoms): 344 s on 16 vCPUs (Intel Xeon).", "r²SCAN+rVV10 single point of the film that starts from the table's slab in our DFT code (108 atoms): 203 s on 16 vCPUs (Intel Xeon).", "HSE06 band edges of SiO₂, at listed points and over the zone, in our DFT code (12 atoms): 13 s on 16 vCPUs (AMD EPYC)."]}